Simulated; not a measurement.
{"formula": "FrK4H5", "space_group": "C2/m", "property": "effective masses", "method": {"name": "r²SCAN+rVV10 without spin–orbit coupling or phonons, as the bare bands' conductivity masses, averaged over each edge's carriers at 300 K", "program": "The DFT code and BoltzTraP2 26.3.1", "known_error": "In our tests against HSE06 with spin–orbit coupling, r²SCAN's mean masses were 8% off for the electrons of 12 semiconductors and 13% off for the holes of nine, which were mostly too light."}, "notes": ["A carrier's mass is the harmonic mean over directions.", "The distance to the next band is the least at one k-point, among the states within 0.1 eV of the edge.", "Spin–orbit coupling on its heavy atoms can change the masses markedly.", "Coordinates of k are in the reciprocal axes of the conventional cell.", "The remaining notes are on the crystal's structure and ground state.", "Nearly all the compounds of Fr from which the hull is built are copies of like elements' compounds, so a missing competing phase is likelier than usual.", "The gap in r²SCAN+rVV10 is typically 20 to 30% too narrow, by our tests."], "structure": {"cell": {"a": 13.542, "b": 4.083, "c": 10.101, "beta": 119.25}, "sites": [["Fr", "2a", 0, 0, 0], ["K", "4i", 0.199, 0, 0.7916], ["K", "4i", 0.4003, 0, 0.5931], ["H", "2c", 0, 0, 0.5], ["H", "4i", 0.2078, 0, 0.3184], ["H", "4i", 0.3877, 0, 0.1175]], "relaxed_in": "r²SCAN+rVV10", "starting_structure": "a guess, made by putting other elements into another crystal's structure, with its cell estimated from like compounds, by learned potentials and a fit to DFT's volumes"}, "values": {"electron_mass_mₑ": 0.59, "electron_masses_by_direction_mₑ": {"along b": 0.43, "at 15° from [101]": 0.64, "at 4° from [10−1]": 0.89}, "electron_density_of_states_mass_mₑ": 0.99, "effective_density_of_conduction_states_at_300_K_per_cm3": 2.5e+19, "conduction_bottom_at": "zone-boundary point k = (0.5, 0.5, −0.5)", "distance_to_the_next_conduction_band_eV": 0.91, "hole_mass_mₑ": 1.7, "hole_masses_by_direction_mₑ": {"along a": 0.93, "along b": 1.6, "normal to the ab plane": 8.8}, "hole_density_of_states_mass_mₑ": 2.7, "effective_density_of_valence_states_at_300_K_per_cm3": 1.1e+20, "valence_top_at": "zone-boundary point k = (0, 0, 0.5)", "distance_to_the_next_valence_band_eV": 0.23}, "ground_state": {"method": "r²SCAN+rVV10", "program": "dft", "energy_above_hull_meV_per_atom": 20, "magnetic_order": "none"}, "run_times": {"this_property": ["r²SCAN+rVV10 single point with band energies, 5 runs (10 atoms, 48 k-points): from 11 s (bands at 67 k-points) to 20 s (bands at 260 k-points) on 16 vCPUs (Intel Xeon), summing to 87 s.", "BoltzTraP2, band interpolation and Boltzmann transport (10 atoms, 4 bands, 567 irreducible k-points): 6 s on 4 vCPUs (AMD EPYC).", "Together these used 24 vCPU-minutes."]}}